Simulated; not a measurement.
{"formula": "Sc2BiSb", "space_group": "P6_3/mmc", "property": "orbital make-up of the electronic states", "method": {"name": "r²SCAN+rVV10, with Löwdin's projections of the states", "program": "our DFT code", "known_error": "In our tests on 61 crystals, our DFT code and VASP agreed within 0.05 eV on a centre and 1 point on a share nine times in ten, but another choice of orbitals often changes a share by 10 to 60% of itself, and typically moves a centre by 0.1 eV, or by 0.3 for an early metal's d and 0.7 for a metal's p."}, "notes": ["Our DFT code projects the states on free atoms' orbitals, made orthogonal by Löwdin's method, and our own script averages over energy, so counts and shares are approximate.", "A shell's centre is the mean energy of the middle 80% of its filled states, over all its element's atoms, and its marks are the means around their 10% and 90% points. Its count includes its share of the bonds, so a formally empty shell has one too.", "Energies are from the Fermi level, and states are counted down to −17 eV. A shell may have gaps between its marks, so its centre is a mean and needn't be a level. Weight in a distant band can pull a mark far out, and the centre too.", "Densities of states are of both spins, and are converged to about 5%, except beside narrow peaks and in dips. Those at the Fermi level are averaged over about 0.1 eV, so beside a steep edge they take in its tail.", "The rest of the states lies in shells that aren't named, such as most elements' outer s, or in no orbital, as between the atoms. Most metals' empty p shells aren't projected on, so their neighbours' counts and shares take in part of that weight.", "The d shell of Sc is wide enough to take in part of the neighbours' states, so its weight in the filled states and at the Fermi level can be too high.", "These states are calculated without spin–orbit coupling, which would split Bi 6p and Sb 5p."], "values": {"filled_shells": {"Sc 3d": {"electrons_per_atom": 1.8, "centre_eV": -2.12, "lower_mark_eV": null, "upper_mark_eV": -0.8}, "Bi 6s": {"electrons_per_atom": 1.7, "centre_eV": -10.87, "lower_mark_eV": -11.4, "upper_mark_eV": -9.6}, "Bi 6p": {"electrons_per_atom": 3.9, "centre_eV": -2.32, "lower_mark_eV": -4.0, "upper_mark_eV": -1.0}, "Sb 5s": {"electrons_per_atom": 1.6, "centre_eV": -9.54, "lower_mark_eV": -10.0, "upper_mark_eV": -8.3}, "Sb 5p": {"electrons_per_atom": 4.1, "centre_eV": -2.69, "lower_mark_eV": -4.2, "upper_mark_eV": -1.5}}, "states_at_the_fermi_level_per_eV_per_atom": 0.19, "mean_states_per_eV_per_atom_in_ranges_from_the_fermi_level": {"−1.5 to 0 eV": 0.39, "−0.3 to 0 eV": 0.14, "0 to 0.3 eV": 0.24, "0 to 1.5 eV": 0.61}, "shares_at_the_fermi_level_percent": {"Sc 3d": 74, "Bi 6p": 13, "Sb 5p": 8, "the rest": 5}, "states_at_the_fermi_level_per_eV_per_atom_of_its_element": {"Sc 3d": 0.28, "Bi 6s": 0.001, "Bi 6p": 0.094, "Sb 5s": 0.001, "Sb 5p": 0.06}}, "structure": {"cell": {"a": 4.19, "c": 13.775}, "sites": [["Sc", "4f", "1/3", "2/3", 0.6197], ["Bi", "2c", "1/3", "2/3", 0.25], ["Sb", "2a", 0, 0, 0]], "relaxed_in": "r²SCAN+rVV10", "starting_structure": "a guess, made by putting other elements into another crystal's structure, and relaxing or resizing it with learned potentials"}, "ground_state": {"method": "r²SCAN+rVV10", "program": "our DFT code", "energy_above_hull_meV_per_atom": 0, "magnetic_order": "none"}, "notes_on_the_results": {"notes": ["Part of Sc 3d lies far down, among the s bands, which pull its lower mark down to −6.2 eV, so that isn't given as a value.", "Within 1.5 eV of the Fermi level the density of states, per eV and atom and averaged over about 0.1 eV, is highest (1.48) at the upper end of that range. Within 1.5 eV of the Fermi level it is lowest (0.12) at −0.25 eV.", "The remaining notes are on the crystal's structure and ground state.", "An estimate puts this formula's other structure higher. It rests on a stored DFT result in our DFT code's r²SCAN, shifted by a fit to the scale of our DFT code's r²SCAN+rVV10. Only the shift depends on a structure that a learned potential relaxed."]}, "run_times": {"this_property": ["Our DFT code, r²SCAN+rVV10 single point with density of states (8 atoms, 300 k-points, 1,620-point k-mesh for the density of states): 15 s on 16 vCPUs (AMD EPYC)."]}}